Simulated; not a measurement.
{"formula": "ZrTiRh2", "space_group": "Cmcm", "property": "plasma frequency and Fermi velocity", "method": {"name": "r²SCAN", "program": "The DFT code and BoltzTraP2 26.3.1", "known_error": "In our tests on 28 metals, its plasma frequencies missed the measured ones by 13% in the median and were mostly too high, most of all in the magnets Fe and FeSn, at 1.7 and 2.6 times the measured."}, "notes": ["BoltzTraP2 interpolated the bands from 292 irreducible k-points. The sums over the Fermi surface are at 300 K, without spin–orbit coupling. The plasma frequency is Drude's, unscreened. All electrons are taken to have one mean free path λ, which isn't calculated. Correlations that make electrons heavier are left out."], "values": {"plasma_frequency_eV": 3.3, "rms_fermi_velocity_1e5_m_per_s": 3.72, "resistivity_times_mean_free_path_1e-16_ohm_m2": 18.6, "lowest_plasma_frequency_eV": 1.93, "highest_plasma_frequency_eV": 4.34, "resistivity_times_mean_free_path_along_best_axis_1e-16_ohm_m2": 10.8, "resistivity_times_mean_free_path_along_worst_axis_1e-16_ohm_m2": 53.8}, "structure": {"cell": {"a": 3.201, "b": 19.056, "c": 4.324}, "sites": [["Zr", "4c", 0, 0.1918, 0.25], ["Ti", "4c", 0, 0.943, 0.25], ["Rh", "4c", 0, 0.3377, 0.25], ["Rh", "4c", 0, 0.5541, 0.25]], "relaxed_in": "r²SCAN", "starting_structure": "a guess, made by putting other elements into another crystal's structure, and relaxing or resizing it with learned potentials"}, "ground_state": {"method": "r²SCAN", "program": "dft", "energy_above_hull_meV_per_atom": 0, "magnetic_order": "none"}, "notes_on_the_results": {"notes": ["The plasma frequency is 4.34 eV along a, 3.19 along c and 1.93 along b, with a root mean square of 3.30. On their own k-mesh, these sums have 0.50 states per eV and atom at the Fermi level.", "The resistivity times λ is 10.8 × 10⁻¹⁶ Ω m² along a, 19.7 along c and 53.8 along b, with a harmonic mean of 18.6."]}, "run_times": {"this_property": ["r²SCAN single point with band energies (8 atoms, 384 k-points, bands at 112 k-points): 23 s on 4 vCPUs (AMD EPYC).", "r²SCAN single point with band energies, 2 runs (8 atoms, 384 k-points): 14 s (bands at 292 k-points) and 16 s (bands at 320 k-points) on 16 vCPUs (AMD EPYC).", "BoltzTraP2, band interpolation and Boltzmann transport, 2 runs (8 atoms): 4 s (8 bands, 292 irreducible k-points) and 6 s (7 bands, 112 irreducible k-points) on 4 vCPUs (AMD EPYC).", "Together these used 10 vCPU-minutes."]}}